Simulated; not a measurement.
{"formula": "Y6FeBr10", "space_group": "P-1", "property": "Bader charges", "method": {"name": "r²SCAN+rVV10, with Bader's analysis of the density", "program": "our DFT code", "known_error": "In our tests on over 100 crystals, our DFT code's and VASP's mean charges of an element differed by 0.01 e in the median, and by about 0.3 e at most, in perchlorates, where our DFT code's match a calculation with all the electrons."}, "notes": ["Sites are numbered by element in the order of the structure's list, and are given only where an element's atoms differ by 0.05 e or more.", "A Bader charge is not an oxidation state: in a salt it's usually smaller, and in an alloy it also counts how the atoms share the space.", "Our own script averages the atoms' charges, and gives any maximum of the density on a bond between two like atoms of a non-metal or metalloid to those atoms.", "The remaining notes are on the crystal's structure and ground state.", "Without a U, the gap in r²SCAN+rVV10 of a compound with moments on an open d shell can be several times too narrow.", "r²SCAN+rVV10 can choose the wrong magnetic order, or give one to a crystal that really has none."], "structure": {"cell": {"a": 7.226, "b": 8.925, "c": 8.934, "alpha": 108.23, "beta": 97.24, "gamma": 105.99}, "sites": [["Y", "2i", 0.0275, 0.7073, 0.9104], ["Y", "2i", 0.1185, 0.0424, 0.7564], ["Y", "2i", 0.3726, 0.1414, 0.1841], ["Fe", "1a", 0, 0, 0], ["Br", "2i", 0.0895, 0.3719, 0.819], ["Br", "2i", 0.1988, 0.7307, 0.6392], ["Br", "2i", 0.2651, 0.0883, 0.4657], ["Br", "2i", 0.3637, 0.4666, 0.2786], ["Br", "2i", 0.4516, 0.8158, 0.0897]], "relaxed_in": "r²SCAN+rVV10", "starting_structure": "a guess, made by putting other elements into another crystal's structure, and relaxing or resizing it with learned potentials"}, "values": {"mean_charges_e": {"Y": 1.71, "Fe": -2.64, "Br": -0.76}, "charges_of_unlike_sites_e": {"Y1": 1.69, "Y2": 1.66, "Y3": 1.77, "Br1": -0.76, "Br2": -0.76, "Br3": -0.76, "Br4": -0.72, "Br5": -0.79}, "mean_basin_volumes_Å3": {"Y": 16.5, "Fe": 30.7, "Br": 37.9}}, "ground_state": {"method": "r²SCAN+rVV10", "program": "our DFT code", "energy_above_hull_meV_per_atom": 0, "magnetic_order": "ferrimagnetic", "kind_of_order_is_decided_in_this_method": false}, "run_times": {"this_property": ["Our DFT code, r²SCAN+rVV10 single point with Bader charges (17 atoms, 96 k-points, spin-polarised): 3.5 min on 16 vCPUs (Intel Xeon)."]}}